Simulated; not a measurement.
{"material": "amorphous Si₄₉Ta₄₁Ti₁₀ oxide", "family": "silicate, aluminate and oxynitride glasses", "design": {"Al": 0, "Mg": 0, "Sr": 0, "La": 0, "Y": 0, "Sc": 0, "Ta": 41, "Ti": 10, "nitrogen": 0}, "nominal_atomic_percent": {"Si": 15.29, "Ta": 12.79, "Ti": 3.12, "O": 68.8}, "method": "One small cell of this glass, which a learned potential quenched from the melt. r²SCAN in the DFT code relaxed the atoms without spin, in a cell whose volume the potential had set, and HSE06 was run on the result. A gap lies between a cell's highest filled and lowest empty levels at Γ, so tail and defect states count. The formation energy is from the elements' crystals and O₂ and N₂ molecules, with no correction. The quench is many orders of magnitude faster than any real melt's, and the glass has no hydrogen or pores, so a deposited film may be denser or lighter. This composition may crystallise or unmix when it is really melted.", "check_against_measurements": "None of these values has been checked against measurements.", "atoms_in_the_cell": {"O": 55, "Si": 12, "Ta": 10, "Ti": 3}, "shows_crystalline_order": false, "formation_energy_ev_per_atom": -2.958, "r2scan_gap_ev": 3.83, "hse06_gap_ev": 5.029, "relaxation": {"converged": true, "steps": 7, "energy_change_ev": -0.258, "largest_force_left_ev_per_angstrom": 0.04}, "structure_from_the_learned_potential": {"cubic_cell_side_angstrom": 10.796, "positions_angstrom": {"O": [[7.05, 8.307, 6.846], [4.887, 9.646, 0.148], [8.448, 0.357, 5.438], [0.166, 0.922, 0.641], [4.477, 0.065, 2.487], [2.031, 2.636, 1.363], [2.027, 5.752, 9.589], [5.898, 6.165, 2.298], [8.474, 3.421, 1.031], [2.76, 0.288, 0.554], [8.78, 5.957, 0.572], [3.006, 0.54, 4.977], [6.701, 1.84, 2.353], [3.605, 7.639, 1.121], [0.919, 7.035, 7.507], [5.336, 1.946, 7.521], [8.298, 7.126, 3.815], [4.758, 7.02, 6.578], [0.19, 4.536, 0.679], [9.46, 9.367, 7.336], [2.293, 8.352, 9.38], [1.026, 3.088, 9.421], [2.681, 9.226, 3.918], [1.377, 0.531, 2.873], [9.68, 5.096, 2.846], [8.648, 4.877, 5.22], [5.23, 1.434, 0.318], [3.491, 3.857, 9.911], [4.908, 8.052, 3.496], [7.441, 8.213, 1.216], [7.394, 3.555, 7.169], [3.026, 5.07, 1.572], [2.951, 5.067, 7.342], [10.691, 7.331, 9.935], [6.67, 3.099, 9.649], [8.106, 0.697, 0.043], [0.093, 4.569, 6.997], [4.841, 9.534, 6.002], [9.157, 6.706, 7.266], [9.851, 9.133, 0.976], [8.107, 8.123, 9.231], [5.017, 8.807, 8.51], [8.881, 0.474, 2.828], [10.598, 6.423, 5.082], [10.505, 1.554, 7.245], [2.5, 2.093, 7.073], [6.654, 9.701, 3.628], [4.021, 3.402, 5.281], [7.452, 2.681, 4.697], [4.479, 6.396, 9.54], [0.5, 10.365, 5.183], [6.08, 4.931, 5.368], [5.131, 4.54, 7.989], [5.48, 0.874, 4.816], [3.533, 5.916, 4.284]], "Si": [[8.453, 8.124, 7.63], [10.598, 6.163, 6.706], [3.669, 5.09, 8.878], [7.381, 3.995, 5.604], [9.51, 4.661, 1.275], [1.259, 7.103, 9.103], [5.436, 8.417, 7.016], [9.33, 5.888, 4.189], [6.128, 3.262, 8.148], [4.357, 0.201, 0.864], [1.608, 1.099, 1.357], [1.76, 10.542, 4.213]], "Ta": [[4.046, 8.164, 10.059], [4.126, 1.77, 6.031], [6.814, 7.844, 2.888], [7.318, 0.946, 3.945], [4.288, 5.311, 5.923], [0.904, 2.95, 7.651], [9.024, 7.719, 0.01], [7.044, 2.162, 0.5], [4.541, 9.868, 4.118], [4.02, 6.342, 2.444]], "Ti": [[9.454, 0.103, 1.172], [9.934, 0.016, 6.336], [1.946, 4.058, 0.225]]}}, "structure_relaxed_by_dft": {"cubic_cell_side_angstrom": 10.796, "positions_angstrom": {"O": [[7.046, 8.34, 6.877], [4.922, 9.601, 0.141], [8.474, 0.352, 5.45], [0.199, 0.904, 0.628], [4.485, 0.034, 2.442], [2.093, 2.605, 1.319], [2.01, 5.729, 9.548], [5.854, 6.203, 2.264], [8.511, 3.429, 1.04], [2.797, 0.254, 0.514], [8.804, 5.981, 0.64], [3.03, 0.547, 4.92], [6.732, 1.818, 2.366], [3.503, 7.639, 1.111], [0.883, 7.054, 7.496], [5.316, 1.996, 7.521], [8.248, 7.07, 3.812], [4.812, 7.016, 6.564], [0.228, 4.545, 0.702], [9.477, 9.359, 7.35], [2.24, 8.341, 9.375], [0.998, 3.037, 9.417], [2.665, 9.215, 3.907], [1.397, 0.519, 2.842], [9.715, 5.069, 2.876], [8.657, 4.851, 5.249], [5.301, 1.388, 0.285], [3.477, 3.844, 9.883], [4.898, 8.098, 3.455], [7.419, 8.247, 1.223], [7.394, 3.565, 7.182], [3.097, 5.042, 1.547], [2.971, 5.096, 7.308], [10.662, 7.304, 9.927], [6.709, 3.077, 9.644], [8.133, 0.711, 0.105], [0.075, 4.585, 7.031], [4.84, 9.512, 5.979], [9.125, 6.714, 7.279], [9.851, 9.123, 0.974], [8.104, 8.139, 9.253], [4.933, 8.814, 8.492], [8.916, 0.458, 2.85], [10.566, 6.439, 5.091], [10.446, 1.551, 7.271], [2.458, 2.122, 7.048], [6.679, 9.723, 3.641], [4.056, 3.381, 5.316], [7.45, 2.665, 4.715], [4.437, 6.416, 9.561], [0.502, 10.412, 5.174], [6.086, 4.935, 5.339], [5.135, 4.569, 8.016], [5.479, 0.877, 4.816], [3.51, 5.913, 4.283]], "Si": [[8.448, 8.142, 7.649], [10.564, 6.165, 6.714], [3.654, 5.098, 8.87], [7.369, 3.988, 5.623], [9.546, 4.664, 1.295], [1.23, 7.071, 9.086], [5.429, 8.44, 7.019], [9.315, 5.868, 4.203], [6.129, 3.292, 8.167], [4.403, 0.168, 0.827], [1.649, 1.068, 1.326], [1.77, 10.535, 4.2]], "Ta": [[3.981, 8.173, 10.054], [4.102, 1.776, 6.074], [6.804, 7.87, 2.888], [7.316, 0.936, 3.95], [4.295, 5.349, 5.899], [0.852, 2.938, 7.662], [9.035, 7.723, 0.024], [7.075, 2.168, 0.512], [4.519, 9.917, 4.109], [3.986, 6.382, 2.426]], "Ti": [[9.5, 0.106, 1.211], [9.936, 0.014, 6.34], [2.003, 4.061, 0.252]]}}, "run_times": ["a learned potential's quench at 7 K/ps in LAMMPS, 4 melts to a run, 4 runs (397 to 401 atoms): 3,342 to 3,655 s each on 4 vCPUs (AMD EPYC).", "a learned potential's quench of 6 small cells in LAMMPS (80 atoms): 158 s on 4 vCPUs (AMD EPYC).", "r²SCAN relaxation, 6 runs (77 to 80 atoms): 64 to 141 s each on 16 vCPUs (Intel Xeon).", "r²SCAN single point, 6 runs (77 to 80 atoms): 7 to 19 s each on 16 vCPUs (Intel Xeon).", "HSE06 single point, 6 runs (77 to 80 atoms): 27 to 35 s each on 16 vCPUs (Intel Xeon)."]}